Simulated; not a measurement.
{"material": "R-3m LiRhO₂(0001) on Fm-3m HfO₂(111)", "family": "junctions of semiconductors and insulators", "design": {"substrate": "HfO2 Fm-3m", "film": "LiRhO2", "fit": 1}, "method": "One abrupt interface between two stoichiometric slabs in vacuum, at 0 K, with the film strained to the substrate. Indices are on the axes of each space group's standard setting. Each crystal was relaxed beforehand in r²SCAN+rVV10 in VASP. The learned potential PET-MAD ranked its faces and endings, and with D3 chose the arrangement, and but for magnetic metals and some other magnets set the film's thinning and inner displacements and each slab's far face, which DFT holds as they are. r²SCAN+rVV10 in our DFT code (PAW, 480 eV, dipole correction) relaxed up to 6 Å on each side of the interface, and the same atoms of each slab alone, for up to three pairs of endings. The values are those of the pair with the highest work of separation less the cost of its two cuts, which is the potential's less what the bare slabs gain in DFT. Band edges are those of the unstrained bulk crystals in HSE06, plus any spin–orbit shift from r²SCAN in VASP, lined up by the atoms' potentials in each slab's middle, and followed to the interface along any field there.", "check_against_measurements": {"summary": "The valence offsets were compared with published measurements on 103 pairs, whatever face was measured, and the conduction offsets on 40, many of them derived from measured gaps. They were 0.91 and 0.93 eV off (root mean square). Half of the valence offsets were within 0.38 eV, but 19 missed by over 1 eV, and the worst by 3.9 eV. Sorted afterwards, those with a face that is said to be made neutral by a partly filled plane, or with a warning of a field, did no better than predicting no change, and those with a gap of over 6 eV were about 1.2 eV off. The work and the dipole are unchecked. About a fifth of the library was added after this comparison: most of its magnets, ordered alloys and semimetals, every crystal of over 24 atoms, and those with Pr, Nd or a noble gas.", "properties": {"valence offset": {"bar": "missed, with a mean error in a change of 0.92 eV, against a bar of 0.35 and 1.76 for predicting no change", "least_change_taken_as_resolved": "0.95 eV"}, "conduction offset": {"bar": "missed, with a mean error in a change of 0.70 eV, against a bar of 0.35 and 1.42 for predicting no change", "least_change_taken_as_resolved": "0.95 eV"}}}, "known_limit": "Our DFT code often warns that a k-mesh, which is shifted off Γ, lacks the crystal's symmetry. For 107 bulk crystals with that warning, the HSE06 gaps were within 0.1 eV of VASP's. Its effect on the slabs is untested.", "warnings": ["Nothing tests how far the two crystals would react in time, or whether this interface could be grown. Other faces, endings or oxygen contents can give very different values."], "caution": "Some of these results are doubtful; see the notes after them.", "substrate": {"formula": "HfO2", "space_group": "Fm-3m", "lattice_lengths_A": [5.038, 5.038, 5.038], "face": "(111)", "cells_in_the_ending": 1, "outer_planes_before_relaxing": "O, Hf at 0.7 Å, O at 1.5 Å, O at 2.9 Å", "on_the_relaxed_bare_face": "each element's outermost atom lies at a depth of 0.0 Å for O and 0.8 Å for Hf", "hse06_gap_eV": 5.43, "r2scan_rvv10_gap_without_spin_orbit_coupling_eV": 4.29, "spin_orbit_coupling_included": true, "bare_ionisation_energy_eV": 7.87, "bare_electron_affinity_eV": 2.43}, "film": {"formula": "LiRhO2", "space_group": "R-3m", "lattice_lengths_A": [3.034, 3.034, 13.973], "face": "(0001)", "cells_in_the_ending": 2, "outer_planes_before_relaxing": "Li, O₂ at 1.2 Å, Rh₂ at 2.3 Å", "on_the_relaxed_bare_face": "each element's outermost atom lies at a depth of 0.0 Å for Li, 0.8 Å for O and 1.8 Å for Rh", "note": "The lattice lengths are the unstrained crystal's, and the bare levels the strained film's.", "hse06_gap_eV": 3.38, "r2scan_rvv10_gap_without_spin_orbit_coupling_eV": 1.85, "spin_orbit_coupling_included": true, "bare_ionisation_energy_eV": 3.94, "bare_electron_affinity_eV": 0.55}, "fit": "4 cells of LiRhO₂(0001) on 3 of HfO₂(111), with [1-210] along [1-21], in 33.0 Å² and 127 atoms; the film is strained by +1.7% and +1.7% in the plane and −1.5% along its normal", "values": {"valence_offset_eV": 3.61, "conduction_offset_eV": 1.56, "work_of_separation_J_per_m2": 0.64, "shortest_distance_across_A": 1.98, "interface_dipole_eV": -0.32, "alignment": "staggered (type II), with the lower conduction edge in HfO₂ and the higher valence edge in LiRhO₂"}, "standard_errors": {}, "definitions": {"valence_offset_eV": "The film's valence edge less the substrate's.", "conduction_offset_eV": "The film's conduction edge less the substrate's.", "work_of_separation_J_per_m2": "The energy to part the interface into two relaxed slabs, with the film still strained.", "shortest_distance_across_A": "The shortest distance between an atom of the substrate and one of the film.", "interface_dipole_eV": "How far joining raises the film's levels against the substrate's, from where a common vacuum level puts them."}, "search": ["the learned potential PET-MAD, with D3's dispersion, relaxed 32 placings, and has a work of separation of 1.06 J/m² for this one", "HfO₂ ends, before relaxing and in one cell of its face, in O, Hf at 0.7 Å, O at 1.5 Å, O at 2.9 Å", "LiRhO₂(0001) is made neutral by a partly filled outer plane, and ends, before relaxing and in 2 cells of its face, in Li, O₂ at 1.2 Å, Rh₂ at 2.3 Å"], "other_endings": [], "bonding": "shortest distance across 1.98 Å (Li–O, the film's atom first); contacts within 1.17 times their covalent radii and 0.7 Å of both atoms' shortest: Li–O 6.1 per nm² at 1.98–1.99 Å", "structure": {"cell_A": [[0.0, 6.17, 0.0], [-5.344, -3.085, 0.0], [0.0, 0.0, 51.84]], "symbols": "O Hf O O Hf O O Hf O O Hf O O Hf O O Hf O O Hf O O Hf O O Hf O O Hf O O Hf O O Hf O O Hf O O Hf O O Hf O O Hf O O Hf O O Hf O O Hf O O Hf O O Hf O Li O O Rh Rh O O Li Li O O Rh Rh O O Li Li O O Rh Rh O O Li Li O O Rh Rh O O Li Li O O Rh Rh O O Li Li O O Rh Rh O O Li Li O O Rh Rh O O Li Li O O Rh Rh O O Li", "substrate_atoms": 63, "positions_from_the_learned_potential_A": [[-3.56, 2.06, 6.66], [-3.57, -0.01, 7.46], [-1.78, 1.03, 8.19], [-3.56, -0.0, 9.59], [-1.79, 1.03, 10.34], [-3.56, 2.06, 11.06], [-1.78, 1.03, 12.53], [-3.56, 2.06, 13.26], [-3.56, 0.0, 13.99], [-3.56, 2.06, 15.44], [-3.56, 0.0, 16.17], [-1.78, 1.03, 16.9], [-3.56, 0.0, 18.35], [-1.78, 1.03, 19.08], [-3.56, 2.06, 19.8], [-1.77, 1.03, 21.3], [-3.56, 2.05, 21.97], [-3.56, -0.0, 22.74], [-3.55, 1.99, 24.22], [-3.58, -0.04, 24.86], [-1.65, 1.06, 25.77], [-5.34, -1.03, 6.66], [-0.0, 6.16, 7.46], [-3.56, 4.11, 8.19], [-5.34, 3.08, 9.59], [-3.57, -2.06, 10.34], [-0.0, 2.06, 11.06], [-3.56, -2.06, 12.53], [-5.34, -1.03, 13.26], [-0.0, 0.0, 13.99], [-5.34, -1.03, 15.44], [-0.0, 0.0, 16.17], [-3.56, -2.06, 16.9], [-0.0, 0.0, 18.35], [-3.56, 4.11, 19.08], [-5.34, -1.03, 19.8], [-3.57, -2.05, 21.28], [-5.34, -1.03, 21.96], [-5.31, 3.08, 22.77], [-5.34, -0.98, 24.14], [-5.32, 3.1, 24.86], [-3.58, -2.06, 25.65], [-1.78, 5.14, 6.66], [-1.78, 3.08, 7.46], [-5.34, 1.03, 8.19], [-1.78, 3.08, 9.59], [-0.01, 4.11, 10.34], [-1.78, 5.14, 11.06], [-0.0, 4.11, 12.53], [-1.78, -1.03, 13.26], [-1.78, 3.09, 13.99], [-1.78, -1.03, 15.44], [-1.78, 3.09, 16.17], [-0.0, 4.11, 16.9], [-1.78, 3.09, 18.35], [0.0, 4.11, 19.08], [-1.78, -1.03, 19.8], [-0.01, 4.11, 21.29], [-1.79, -1.02, 21.97], [-1.82, 3.1, 22.76], [-1.79, -0.99, 24.17], [-1.81, 3.1, 24.84], [-0.08, 4.12, 25.76], [-5.21, 2.69, 45.18], [-0.74, 4.23, 44.42], [-3.52, 2.69, 44.34], [-1.7, -0.4, 43.36], [-4.35, 1.15, 43.28], [-2.54, 4.23, 42.28], [-5.29, 2.69, 42.25], [-0.79, 4.23, 41.04], [-3.47, 2.69, 41.02], [-1.69, -0.4, 39.82], [-4.36, 1.15, 39.82], [-2.58, 4.23, 38.76], [-5.25, 2.69, 38.76], [-3.47, 2.69, 37.7], [-0.8, 4.23, 37.7], [-1.69, -0.4, 36.46], [-4.36, 1.15, 36.46], [-2.58, 4.23, 35.23], [-5.25, 2.69, 35.23], [-3.47, 2.69, 34.17], [-0.8, 4.23, 34.17], [-4.36, 1.15, 33.11], [-1.69, -0.4, 33.11], [-2.59, 4.23, 31.87], [-5.27, 2.7, 31.85], [-3.52, 2.69, 30.66], [-0.78, 4.23, 30.69], [-4.37, 1.15, 29.58], [-1.71, -0.39, 29.64], [-5.32, 2.71, 28.53], [-2.51, 4.23, 28.6], [-0.66, 4.24, 27.58], [-5.21, -0.4, 45.18], [-0.74, 1.14, 44.42], [-3.52, -0.4, 44.34], [-1.7, 2.69, 43.36], [-4.35, -1.94, 43.28], [-2.54, 1.14, 42.28], [-5.29, -0.4, 42.25], [-0.79, 1.14, 41.04], [-3.47, -0.39, 41.02], [-1.69, 2.69, 39.82], [-4.36, -1.94, 39.82], [-2.58, 1.15, 38.76], [-5.25, -0.4, 38.76], [-3.47, -0.4, 37.7], [-0.8, 1.15, 37.7], [-1.69, 2.69, 36.46], [-4.36, -1.94, 36.46], [-2.58, 1.15, 35.23], [-5.25, -0.4, 35.23], [-3.47, -0.4, 34.17], [-0.8, 1.15, 34.17], [-4.36, -1.94, 33.11], [-1.69, 2.69, 33.11], [-2.6, 1.15, 31.87], [-5.26, -0.41, 31.85], [-3.52, -0.39, 30.65], [-0.76, 1.15, 30.69], [-4.36, -1.93, 29.55], [-1.71, 2.69, 29.65], [-5.32, -0.4, 28.55], [-2.57, 1.15, 28.64], [-1.02, 1.18, 27.58]], "relaxed_positions_A": [[-3.56, 2.06, 6.66], [-3.57, -0.01, 7.46], [-1.78, 1.03, 8.19], [-3.56, -0.0, 9.59], [-1.79, 1.03, 10.34], [-3.56, 2.06, 11.06], [-1.78, 1.03, 12.53], [-3.56, 2.06, 13.26], [-3.56, 0.0, 13.99], [-3.56, 2.06, 15.44], [-3.56, 0.0, 16.17], [-1.78, 1.03, 16.9], [-3.56, 0.0, 18.35], [-1.78, 1.03, 19.08], [-3.56, 2.06, 19.8], [-1.76, 1.03, 21.28], [-3.56, 2.04, 22.01], [-3.56, -0.01, 22.72], [-3.54, 1.96, 24.19], [-3.58, -0.05, 24.89], [-1.65, 1.06, 25.71], [-5.34, -1.03, 6.66], [-0.0, 6.16, 7.46], [-3.56, 4.11, 8.19], [-5.34, 3.08, 9.59], [-3.57, -2.06, 10.34], [-0.0, 2.06, 11.06], [-3.56, -2.06, 12.53], [-5.34, -1.03, 13.26], [0.0, 0.0, 13.99], [-5.34, -1.03, 15.44], [0.0, 0.0, 16.17], [-3.56, -2.06, 16.9], [0.0, 0.0, 18.35], [-3.56, 4.11, 19.08], [-5.34, -1.03, 19.8], [-3.57, -2.06, 21.26], [-5.33, -1.03, 22.0], [-5.31, 3.08, 22.78], [-5.33, -0.97, 24.13], [-5.32, 3.07, 24.91], [-3.58, -2.08, 25.59], [-1.78, 5.14, 6.66], [-1.78, 3.08, 7.46], [-5.34, 1.03, 8.19], [-1.78, 3.08, 9.59], [-0.01, 4.11, 10.34], [-1.78, 5.14, 11.06], [0.0, 4.11, 12.53], [-1.78, -1.03, 13.26], [-1.78, 3.09, 13.99], [-1.78, -1.03, 15.44], [-1.78, 3.09, 16.17], [0.0, 4.11, 16.9], [-1.78, 3.09, 18.35], [0.0, 4.11, 19.08], [-1.78, -1.03, 19.8], [-0.01, 4.11, 21.28], [-1.79, -1.03, 22.01], [-1.81, 3.09, 22.76], [-1.8, -0.99, 24.15], [-1.8, 3.07, 24.87], [-0.09, 4.14, 25.7], [-5.22, 2.72, 45.09], [-0.76, 4.26, 44.33], [-3.53, 2.72, 44.25], [-1.72, -0.36, 43.27], [-4.37, 1.18, 43.19], [-2.56, 4.26, 42.19], [-5.31, 2.72, 42.16], [-0.81, 4.26, 40.95], [-3.48, 2.72, 40.93], [-1.71, -0.37, 39.72], [-4.38, 1.18, 39.72], [-2.6, 4.26, 38.67], [-5.27, 2.72, 38.67], [-3.49, 2.72, 37.61], [-0.82, 4.26, 37.61], [-1.71, -0.37, 36.37], [-4.38, 1.18, 36.37], [-2.6, 4.26, 35.14], [-5.27, 2.72, 35.14], [-3.49, 2.72, 34.08], [-0.82, 4.26, 34.08], [-4.38, 1.18, 33.02], [-1.71, -0.37, 33.02], [-2.59, 4.26, 31.79], [-5.28, 2.73, 31.76], [-3.52, 2.73, 30.52], [-0.8, 4.27, 30.54], [-4.38, 1.18, 29.46], [-1.72, -0.36, 29.5], [-5.32, 2.75, 28.38], [-2.54, 4.27, 28.45], [-0.7, 4.27, 27.59], [-5.22, -0.36, 45.09], [-0.76, 1.18, 44.33], [-3.53, -0.37, 44.25], [-1.72, 2.72, 43.27], [-4.37, -1.91, 43.19], [-2.56, 1.18, 42.19], [-5.31, -0.36, 42.16], [-0.81, 1.17, 40.95], [-3.48, -0.36, 40.93], [-1.71, 2.72, 39.72], [-4.38, -1.91, 39.72], [-2.6, 1.18, 38.67], [-5.27, -0.37, 38.67], [-3.49, -0.37, 37.61], [-0.82, 1.18, 37.61], [-1.71, 2.72, 36.37], [-4.38, -1.91, 36.37], [-2.6, 1.18, 35.14], [-5.27, -0.37, 35.14], [-3.49, -0.37, 34.08], [-0.82, 1.18, 34.08], [-4.38, -1.91, 33.02], [-1.71, 2.72, 33.02], [-2.59, 1.17, 31.79], [-5.28, -0.38, 31.77], [-3.52, -0.36, 30.52], [-0.79, 1.18, 30.54], [-4.37, -1.9, 29.44], [-1.72, 2.73, 29.51], [-5.32, -0.38, 28.41], [-2.6, 1.18, 28.49], [-0.99, 1.2, 27.59]], "largest_force_eV_per_A": 0.018}, "notes_on_the_results": {"warnings": ["LiRhO₂'s bare levels, and so the dipole, are those of its partly filled plane, and may be far from a real surface's. So may the line-up, where the crystals hardly bond."]}, "run_times": ["structure search with the learned potential PET-MAD and D3 (127 atoms): 298 s on 16 vCPUs (AMD EPYC).", "r²SCAN+rVV10 potentials and edges of a bulk crystal in our DFT code, 2 runs (3 to 4 atoms): 7 s each on 16 vCPUs (AMD EPYC, Intel Xeon).", "HSE06 band edges of a bulk crystal in our DFT code, 2 runs (3 to 4 atoms): 5 to 8 s each on 16 vCPUs (AMD EPYC, Intel Xeon).", "r²SCAN+rVV10 relaxation of a slab in our DFT code, 3 runs (63 to 127 atoms): 78 to 910 s each on 16 vCPUs (AMD EPYC, Intel Xeon).", "r²SCAN+rVV10 single point of a slab in our DFT code, 3 runs (63 to 127 atoms): 31 to 243 s each on 16 vCPUs (AMD EPYC, Intel Xeon)."]}